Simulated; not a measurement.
{"series": "Solutes and the host's own atoms diffusing along the (20-21)[1-210] symmetric tilt boundary of Ru (hcp)", "what_changes": "the moving element", "about": "These values are gathered from the members' own records, and the series may have further members that aren't given here. A pair of members is compared in the methods that have both. The methods disagree on it if two put it in opposite orders, each by more than any stated margin, and it's otherwise too close to tell if one is within that margin. Signs are counted likewise. A percentage is null where the mean size is within the margin. Agreement between methods doesn't show that they're right.", "quantities": [{"quantity": "activation energy in the easiest direction, in eV", "methods_and_checks": [{"for": ["H", "B", "C", "N", "O", "F", "Mg", "Al", "Si", "P", "S", "Cl", "Ti", "Ni", "Cu", "Zn", "Zr", "Mo", "Ru's own atoms", "Ag", "Sn", "Ta", "W"], "about": "r²SCAN forms and saddles in the DFT code, from a learned potential's search, with the other methods as single points on those structures, scaled to their own lattices. They're at 0 K, with one defect in a small periodic cell. Each activation energy counts from the lowest state in its own cell, so a boundary that binds the mover can have a higher one than the crystal and still carry more. H, B, C, N and O were made to travel only as interstitials. This sort missed its lab check, of activation energies in metals. Differences between guests in one metal were off by 0.41 eV, or 148% of their measured size. Differences between metals' self-diffusion were off by 0.50 eV, or 54% of their measured size. Most guests' measurements are of the triple product, which includes segregation, and were compared with the route's top over the guest in the perfect crystal. The median of three of our higher-energy boundaries stood for a polycrystal. Each was taken in its easiest direction, though a real polycrystal needs the harder ones too."}, {"for": ["Mn", "Co"], "about": "r²SCAN forms and saddles in the DFT code, from a learned potential's search, with the other methods as single points on those structures, scaled to their own lattices. They're at 0 K, with one defect in a small periodic cell. Each activation energy counts from the lowest state in its own cell, so a boundary that binds the mover can have a higher one than the crystal and still carry more. H, B, C, N and O were made to travel only as interstitials. This sort missed its lab check, of activation energies in metals. Differences between guests in one metal were off by 0.41 eV, or 148% of their measured size. Differences between metals' self-diffusion were off by 0.50 eV, or 54% of their measured size. Most guests' measurements are of the triple product, which includes segregation, and were compared with the route's top over the guest in the perfect crystal. The median of three of our higher-energy boundaries stood for a polycrystal. Each was taken in its easiest direction, though a real polycrystal needs the harder ones too."}], "members": [{"member": "H", "r²SCAN": 0.1, "PBEsol": 0.1, "RPBE": 0.08}, {"member": "B", "RPBE": 0.91}, {"member": "C", "r²SCAN": 0.89, "RPBE": 0.84}, {"member": "N", "r²SCAN": 0.95, "RPBE": 0.84}, {"member": "O", "r²SCAN": 1.04, "RPBE": 0.89}, {"member": "F", "r²SCAN": 2.01, "PBEsol": 1.94, "RPBE": 1.97}, {"member": "Mg", "r²SCAN": 3.5, "PBEsol": 3.63, "RPBE": 3.28}, {"member": "Al", "r²SCAN": 3.03, "PBEsol": 3.2, "RPBE": 2.82}, {"member": "Si", "r²SCAN": 2.89, "PBEsol": 3.15, "RPBE": 2.7}, {"member": "P", "r²SCAN": 2.6, "PBEsol": 2.76, "RPBE": 2.36}, {"member": "S", "r²SCAN": 2.19, "PBEsol": 2.24, "RPBE": 1.96}, {"member": "Cl", "r²SCAN": 2.49, "PBEsol": 2.76, "RPBE": 2.36}, {"member": "Ti", "r²SCAN": 3.13, "PBEsol": 3.28, "RPBE": 2.94}, {"member": "Mn", "r²SCAN": 3.04, "RPBE": 2.69}, {"member": "Co", "r²SCAN": 3.14, "PBEsol": 3.55, "RPBE": 3.02}, {"member": "Ni", "r²SCAN": 3.21, "PBEsol": 3.44, "RPBE": 2.96}, {"member": "Cu", "r²SCAN": 3.1, "PBEsol": 3.28, "RPBE": 2.9}, {"member": "Zn", "r²SCAN": 3.11, "PBEsol": 3.29, "RPBE": 2.9}, {"member": "Zr", "r²SCAN": 3.45, "PBEsol": 3.64, "RPBE": 3.23}, {"member": "Mo", "r²SCAN": 3.07, "PBEsol": 3.27, "RPBE": 2.86}, {"member": "Ru's own atoms", "r²SCAN": 2.97, "PBEsol": 3.17, "RPBE": 2.77}, {"member": "Ag", "r²SCAN": 3.57, "PBEsol": 3.69, "RPBE": 3.32}, {"member": "Sn", "r²SCAN": 3.5, "PBEsol": 3.64, "RPBE": 3.25}, {"member": "Ta", "r²SCAN": 3.4, "PBEsol": 3.57, "RPBE": 3.18}, {"member": "W", "r²SCAN": 3.16, "PBEsol": 3.36, "RPBE": 2.95}]}, {"quantity": "segregation energy of the lowest state, in eV (negative where it's bound)", "methods_and_checks": [{"for": ["H", "B", "C", "N", "O", "F", "Mg", "Al", "Si", "P", "S", "Cl", "Ti", "Ni", "Cu", "Zn", "Zr", "Mo", "Ag", "Sn", "Ta", "W"], "about": "r²SCAN forms and saddles in the DFT code, from a learned potential's search, with the other methods as single points on those structures, scaled to their own lattices. They're at 0 K, with one defect in a small periodic cell. Each activation energy counts from the lowest state in its own cell, so a boundary that binds the mover can have a higher one than the crystal and still carry more. H, B, C, N and O were made to travel only as interstitials. This sort missed its lab check, of activation energies in metals. Differences between guests in one metal were off by 0.41 eV, or 148% of their measured size. Differences between metals' self-diffusion were off by 0.50 eV, or 54% of their measured size. Most guests' measurements are of the triple product, which includes segregation, and were compared with the route's top over the guest in the perfect crystal. The median of three of our higher-energy boundaries stood for a polycrystal. Each was taken in its easiest direction, though a real polycrystal needs the harder ones too."}, {"for": ["Mn", "Co"], "about": "r²SCAN forms and saddles in the DFT code, from a learned potential's search, with the other methods as single points on those structures, scaled to their own lattices. They're at 0 K, with one defect in a small periodic cell. Each activation energy counts from the lowest state in its own cell, so a boundary that binds the mover can have a higher one than the crystal and still carry more. H, B, C, N and O were made to travel only as interstitials. This sort missed its lab check, of activation energies in metals. Differences between guests in one metal were off by 0.41 eV, or 148% of their measured size. Differences between metals' self-diffusion were off by 0.50 eV, or 54% of their measured size. Most guests' measurements are of the triple product, which includes segregation, and were compared with the route's top over the guest in the perfect crystal. The median of three of our higher-energy boundaries stood for a polycrystal. Each was taken in its easiest direction, though a real polycrystal needs the harder ones too."}], "members": [{"member": "H", "r²SCAN": -0.25, "PBEsol": -0.26, "RPBE": -0.23}, {"member": "B", "r²SCAN": -1.56, "PBEsol": -1.64, "RPBE": -1.44}, {"member": "C", "r²SCAN": -1.26, "PBEsol": -1.34, "RPBE": -1.15}, {"member": "N", "r²SCAN": -1.26, "PBEsol": -1.32, "RPBE": -1.16}, {"member": "O", "r²SCAN": -1.19, "PBEsol": -1.3, "RPBE": -1.06}, {"member": "F", "r²SCAN": -1.66, "PBEsol": -1.66, "RPBE": -1.53}, {"member": "Mg"}, {"member": "Al"}, {"member": "Si", "r²SCAN": -0.66, "PBEsol": -0.68, "RPBE": -0.64}, {"member": "P", "r²SCAN": -1.37, "PBEsol": -1.32, "RPBE": -1.29}, {"member": "S", "r²SCAN": -1.59, "PBEsol": -1.59, "RPBE": -1.43}, {"member": "Cl", "r²SCAN": -1.48, "PBEsol": -1.43, "RPBE": -1.33}, {"member": "Ti", "r²SCAN": -0.49, "PBEsol": -0.5, "RPBE": -0.48}, {"member": "Mn", "r²SCAN": -0.41, "RPBE": -0.22}, {"member": "Co", "r²SCAN": -0.33, "PBEsol": -0.34, "RPBE": -0.28}, {"member": "Ni", "r²SCAN": -0.4, "PBEsol": -0.43, "RPBE": -0.37}, {"member": "Cu"}, {"member": "Zn"}, {"member": "Zr", "r²SCAN": -0.99, "RPBE": -0.93}, {"member": "Mo", "r²SCAN": -0.21, "PBEsol": -0.22, "RPBE": -0.19}, {"member": "Ag"}, {"member": "Sn", "PBEsol": -1.03, "RPBE": -0.95}, {"member": "Ta", "r²SCAN": -0.53, "RPBE": -0.51}, {"member": "W", "r²SCAN": -0.2, "PBEsol": -0.23, "RPBE": -0.19}]}, {"quantity": "activation energy in the easiest direction less the perfect crystal's, in eV", "methods_and_checks": [{"for": ["H", "B", "C", "N", "O", "F", "Mg", "Al", "Si", "P", "S", "Cl", "Ti", "Ni", "Cu", "Zn", "Zr", "Mo", "Ru's own atoms", "Ag", "Sn", "Ta", "W"], "about": "r²SCAN forms and saddles in the DFT code, from a learned potential's search, with the other methods as single points on those structures, scaled to their own lattices. They're at 0 K, with one defect in a small periodic cell. Each activation energy counts from the lowest state in its own cell, so a boundary that binds the mover can have a higher one than the crystal and still carry more. H, B, C, N and O were made to travel only as interstitials. This sort missed its lab check, of activation energies in metals. Differences between guests in one metal were off by 0.41 eV, or 148% of their measured size. Differences between metals' self-diffusion were off by 0.50 eV, or 54% of their measured size. Most guests' measurements are of the triple product, which includes segregation, and were compared with the route's top over the guest in the perfect crystal. The median of three of our higher-energy boundaries stood for a polycrystal. Each was taken in its easiest direction, though a real polycrystal needs the harder ones too."}, {"for": ["Mn", "Co"], "about": "r²SCAN forms and saddles in the DFT code, from a learned potential's search, with the other methods as single points on those structures, scaled to their own lattices. They're at 0 K, with one defect in a small periodic cell. Each activation energy counts from the lowest state in its own cell, so a boundary that binds the mover can have a higher one than the crystal and still carry more. H, B, C, N and O were made to travel only as interstitials. This sort missed its lab check, of activation energies in metals. Differences between guests in one metal were off by 0.41 eV, or 148% of their measured size. Differences between metals' self-diffusion were off by 0.50 eV, or 54% of their measured size. Most guests' measurements are of the triple product, which includes segregation, and were compared with the route's top over the guest in the perfect crystal. The median of three of our higher-energy boundaries stood for a polycrystal. Each was taken in its easiest direction, though a real polycrystal needs the harder ones too."}], "members": [{"member": "H", "r²SCAN": -0.42, "PBEsol": -0.48, "RPBE": -0.41}, {"member": "B", "r²SCAN": -0.78, "PBEsol": -0.79}, {"member": "C"}, {"member": "N", "r²SCAN": -0.05, "PBEsol": -0.11, "RPBE": -0.04}, {"member": "O", "r²SCAN": -0.09, "PBEsol": -0.04, "RPBE": -0.09}, {"member": "F", "r²SCAN": 0.08, "PBEsol": 0.01, "RPBE": 0.02}, {"member": "Mg", "r²SCAN": -1.4, "PBEsol": -1.53, "RPBE": -1.26}, {"member": "Al", "r²SCAN": -1.73, "PBEsol": -1.84, "RPBE": -1.62}, {"member": "Si", "r²SCAN": -1.43, "PBEsol": -1.47, "RPBE": -1.32}, {"member": "P", "r²SCAN": -1.02, "PBEsol": -1.21, "RPBE": -0.99}, {"member": "S", "r²SCAN": -0.8, "RPBE": -0.81}, {"member": "Cl", "r²SCAN": -1.52, "PBEsol": -1.31, "RPBE": -1.46}, {"member": "Ti", "r²SCAN": -1.93, "PBEsol": -2.05, "RPBE": -1.79}, {"member": "Mn", "r²SCAN": -1.94, "RPBE": -1.94}, {"member": "Co", "r²SCAN": -1.66, "PBEsol": -1.64, "RPBE": -1.56}, {"member": "Ni", "r²SCAN": -1.61, "PBEsol": -1.67, "RPBE": -1.56}, {"member": "Cu", "r²SCAN": -1.64, "PBEsol": -1.74, "RPBE": -1.54}, {"member": "Zn", "r²SCAN": -1.61, "PBEsol": -1.7, "RPBE": -1.5}, {"member": "Zr", "r²SCAN": -1.3, "PBEsol": -1.38, "RPBE": -1.2}, {"member": "Mo", "r²SCAN": -2.19, "PBEsol": -2.29, "RPBE": -2.03}, {"member": "Ru's own atoms", "r²SCAN": -2.3, "PBEsol": -2.4, "RPBE": -2.14}, {"member": "Ag", "r²SCAN": -1.23, "PBEsol": -1.42, "RPBE": -1.12}, {"member": "Sn", "r²SCAN": -1.29, "PBEsol": -1.42, "RPBE": -1.2}, {"member": "Ta", "r²SCAN": -1.69, "PBEsol": -1.79, "RPBE": -1.56}, {"member": "W", "r²SCAN": -2.11, "PBEsol": -2.2, "RPBE": -1.96}]}, {"quantity": "activation energy of that mover's dilute flux in the easiest direction less the perfect crystal's, in eV (with the segregation energy counted)", "methods_and_checks": [{"for": ["H", "B", "C", "N", "O", "F", "Mg", "Al", "Si", "P", "S", "Cl", "Ti", "Ni", "Cu", "Zn", "Zr", "Mo", "Ag", "Sn", "Ta", "W"], "about": "r²SCAN forms and saddles in the DFT code, from a learned potential's search, with the other methods as single points on those structures, scaled to their own lattices. They're at 0 K, with one defect in a small periodic cell. Each activation energy counts from the lowest state in its own cell, so a boundary that binds the mover can have a higher one than the crystal and still carry more. H, B, C, N and O were made to travel only as interstitials. This sort missed its lab check, of activation energies in metals. Differences between guests in one metal were off by 0.41 eV, or 148% of their measured size. Differences between metals' self-diffusion were off by 0.50 eV, or 54% of their measured size. Most guests' measurements are of the triple product, which includes segregation, and were compared with the route's top over the guest in the perfect crystal. The median of three of our higher-energy boundaries stood for a polycrystal. Each was taken in its easiest direction, though a real polycrystal needs the harder ones too."}, {"for": ["Mn", "Co"], "about": "r²SCAN forms and saddles in the DFT code, from a learned potential's search, with the other methods as single points on those structures, scaled to their own lattices. They're at 0 K, with one defect in a small periodic cell. Each activation energy counts from the lowest state in its own cell, so a boundary that binds the mover can have a higher one than the crystal and still carry more. H, B, C, N and O were made to travel only as interstitials. This sort missed its lab check, of activation energies in metals. Differences between guests in one metal were off by 0.41 eV, or 148% of their measured size. Differences between metals' self-diffusion were off by 0.50 eV, or 54% of their measured size. Most guests' measurements are of the triple product, which includes segregation, and were compared with the route's top over the guest in the perfect crystal. The median of three of our higher-energy boundaries stood for a polycrystal. Each was taken in its easiest direction, though a real polycrystal needs the harder ones too."}], "members": [{"member": "H", "r²SCAN": -0.67, "RPBE": -0.64}, {"member": "B", "r²SCAN": -2.34, "PBEsol": -2.44, "RPBE": -2.19}, {"member": "C", "r²SCAN": -1.82, "PBEsol": -1.95, "RPBE": -1.7}, {"member": "N", "r²SCAN": -1.31, "PBEsol": -1.42, "RPBE": -1.2}, {"member": "O", "r²SCAN": -1.28, "PBEsol": -1.34, "RPBE": -1.15}, {"member": "F", "r²SCAN": -1.58, "PBEsol": -1.65, "RPBE": -1.51}, {"member": "Mg", "r²SCAN": -2.38, "PBEsol": -2.53, "RPBE": -2.2}, {"member": "Al", "r²SCAN": -2.33, "PBEsol": -2.47, "RPBE": -2.19}, {"member": "Si", "r²SCAN": -2.09, "PBEsol": -2.15, "RPBE": -1.96}, {"member": "P", "r²SCAN": -2.38, "PBEsol": -2.53, "RPBE": -2.27}, {"member": "S", "r²SCAN": -2.39, "PBEsol": -2.59, "RPBE": -2.23}, {"member": "Cl", "r²SCAN": -3.0, "PBEsol": -2.75, "RPBE": -2.8}, {"member": "Ti", "r²SCAN": -2.42, "PBEsol": -2.55, "RPBE": -2.26}, {"member": "Mn", "r²SCAN": -2.35, "RPBE": -2.17}, {"member": "Co", "r²SCAN": -1.99, "PBEsol": -1.98, "RPBE": -1.85}, {"member": "Ni", "r²SCAN": -2.01, "PBEsol": -2.1, "RPBE": -1.92}, {"member": "Cu", "r²SCAN": -2.21, "PBEsol": -2.29, "RPBE": -2.1}, {"member": "Zn", "r²SCAN": -2.36, "PBEsol": -2.44, "RPBE": -2.23}, {"member": "Zr", "r²SCAN": -2.29, "PBEsol": -2.39, "RPBE": -2.13}, {"member": "Mo", "r²SCAN": -2.4, "PBEsol": -2.51, "RPBE": -2.22}, {"member": "Ag", "r²SCAN": -2.24, "PBEsol": -2.38, "RPBE": -2.08}, {"member": "Sn", "r²SCAN": -2.3, "PBEsol": -2.45, "RPBE": -2.15}, {"member": "Ta", "r²SCAN": -2.23, "PBEsol": -2.36, "RPBE": -2.07}, {"member": "W", "r²SCAN": -2.31, "PBEsol": -2.43, "RPBE": -2.14}]}]}